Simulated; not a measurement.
{"formula": "Ra2TeS", "space_group": "R-3m", "property": "orbital make-up of the electronic states", "method": {"name": "r²SCAN+rVV10, with Löwdin's projections of the states", "program": "our DFT code", "known_error": "In our tests on 61 crystals, our DFT code and VASP agreed within 0.05 eV on a centre and 1 point on a share nine times in ten, but another choice of orbitals often changes a share by 10 to 60% of itself, and typically moves a centre by 0.1 eV, or by 0.3 for an early metal's d and 0.7 for a metal's p."}, "notes": ["Our DFT code projects the states on free atoms' orbitals, made orthogonal by Löwdin's method, and our own script averages over energy, so counts and shares are approximate.", "A shell's centre is the mean energy of the middle 80% of its filled states, over all its element's atoms, and its marks are the means around their 10% and 90% points. Its count includes its share of the bonds, so a formally empty shell has one too.", "Energies are from the valence-band top, and states are counted down to −17 eV. A shell may have gaps between its marks, so its centre is a mean and needn't be a level. Weight in a distant band can pull a mark far out, and the centre too.", "The shares of the highest filled and the lowest empty state are means over any states that are degenerate with them. Those within 0.3 eV can differ, since a flatter band nearby can outweigh that state.", "The rest of the states lies in shells that aren't named, such as most elements' outer s, or in no orbital, as between the atoms. Most metals' empty p shells aren't projected on, so their neighbours' counts and shares take in part of that weight.", "The empty d shell of Ra is projected on for the shares, and not for the counts.", "The d shell of Ra is wide enough to take in part of the neighbours' states, so its weight in the filled states can be too high.", "These states are calculated without spin–orbit coupling, which would split Te 5p.", "The remaining notes are on the crystal's structure and ground state.", "Nearly all the compounds of Ra from which the hull is built are copies of like elements' compounds, so a missing competing phase is likelier than usual.", "The gap in r²SCAN+rVV10 is typically 20 to 30% too narrow, by our tests.", "With spin–orbit coupling a gap in r²SCAN+rVV10 is usually too narrow, so it needn't be nearer the real one than the gap without."], "values": {"filled_shells": {"Te 5s": {"electrons_per_atom": 1.9, "centre_eV": -9.09, "lower_mark_eV": -11.1, "upper_mark_eV": -8.8}, "Te 5p": {"electrons_per_atom": 5.4, "centre_eV": -0.7, "lower_mark_eV": -1.7, "upper_mark_eV": -0.3}, "S 3p": {"electrons_per_atom": 5.5, "centre_eV": -1.28, "lower_mark_eV": -1.9, "upper_mark_eV": -0.6}}, "shares_within_0.3_eV_of_the_valence_band_top_percent": {"Te 5p": 76, "Ra 6d": 12, "S 3p": 9, "the rest": 3}, "shares_within_0.3_eV_of_the_conduction_band_bottom_percent": {"Ra 6d": 95, "Te 5p": 1, "S 3p": 1, "the rest": 2}, "shares_of_the_highest_filled_state_percent": {"Te 5p": 78, "S 3p": 15, "Ra 6d": 4, "the rest": 3}, "shares_of_the_lowest_empty_state_percent": {"Ra 6d": 98, "the rest": 2}}, "structure": {"cell": {"a": 4.863, "c": 23.978}, "sites": [["Ra", "6c", 0, 0, 0.2424], ["Te", "3a", 0, 0, 0], ["S", "3b", 0, 0, 0.5]], "relaxed_in": "r²SCAN+rVV10", "starting_structure": "a guess, made by putting other elements into another crystal's structure, with its cell estimated from like compounds, by learned potentials and a fit to DFT's volumes"}, "ground_state": {"method": "r²SCAN+rVV10", "program": "our DFT code", "energy_above_hull_meV_per_atom": 28, "magnetic_order": "none"}, "run_times": {"this_property": ["Our DFT code, r²SCAN+rVV10 single point with density of states, 2 runs (4 atoms, 6×6×6 k-mesh, 14×14×14 k-mesh for the density of states): 10 to 17 s each on 16 vCPUs.", "Of these, the runs added for the analysis of the shells (methods run: r²SCAN+rVV10) used 4.5 vCPU-minutes.", "Of these, the runs added for the analysis of the band edges (methods run: r²SCAN+rVV10) used 2.7 vCPU-minutes.", "A calculation may also rest on runs that weren't added for it."]}}